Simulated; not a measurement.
{"formula": "LiLuF4", "space_group": "I4_1/a", "property": "the elastic constants, and the bulk, shear and Young's moduli, in HSE06+D3", "method": {"name": "small strains in HSE06, starting from the crystal as relaxed in HSE06+D3", "program": "dft", "run_in": "HSE06+D3", "as_run": ["The DFT code strained the relaxed crystal in HSE06+D3. Its stresses are corrected for a coarse k-mesh by runs of r²SCAN+rVV10."], "in_general": "The crystal is relaxed in HSE06, with D3 dispersion if its ground state is in HSE06+D3 or has layers, chains or molecules, and strained slightly along each independent direction, in its magnetic order. Each cell's atoms are relaxed on a coarse k-mesh, and r²SCAN's change of stress on a fine one corrects for that, except in magnetic, correlated or nearly gapless insulators. The moduli are Hill's means at 0 K. The DFT code relaxes the crystal and each strained cell's atoms, and gives the stresses. Our own scripts combine them and fit the constants."}, "notes": ["The DFT code strained the relaxed crystal in HSE06+D3. Its stresses are corrected for a coarse k-mesh by runs of r²SCAN+rVV10."], "values": {"bulk_modulus_in_HSE06+D3_in_GPa": 94, "shear_modulus_in_HSE06+D3_in_GPa": 37, "Young's_modulus_in_HSE06+D3_in_GPa": 99}, "structure": {"origin_choice": 2, "cell": {"a": 5.086, "c": 10.515}, "sites": [["Li", "4a", 0, 0.25, 0.125], ["Lu", "4b", 0, 0.25, 0.625], ["F", "16f", 0.1661, 0.0315, 0.7939]], "relaxed_in": "HSE06+D3", "starting_structure": "a guess, made by putting other elements into another crystal's structure, and relaxing or resizing it with learned potentials"}, "notes_on_the_results": {"notes": ["Elastic constants in GPa (atoms relaxed under strains of about 1%, x along a and y in the plane of a and b): C₁₁ = 141, C₁₂ = 60.2, C₁₃ = 68.2, C₃₃ = 183, C₄₄ = 43.6, C₆₆ = 24.8, C₁₆ = 13.5.", "A polycrystal, by Hill's mean: bulk modulus 94.3 GPa, shear modulus 37.2 GPa, Young's modulus 98.6 GPa, Poisson's ratio 0.33.", "Held at HSE06+D3's lattice and not its own, and with its atoms relaxed, r²SCAN+rVV10 gives a bulk modulus of 95.0 GPa and a shear modulus of 35.1 GPa."]}, "run_times": {"this_calculation": ["r²SCAN+rVV10 relaxation in a fixed cell for the elastic constants, 5 runs (12 atoms, 128 k-points): from 9 s to 21 s (both of those: 4 steps) on 16 vCPUs, summing to 66 s.", "HSE06+D3 relaxation in a fixed cell for the elastic constants, 4 runs (12 atoms, 3×3×3 k-mesh): from 6 s (1 step) to 18 s (4 steps) on 16 vCPUs, summing to 44 s.", "r²SCAN+rVV10 single point for the elastic constants, 7 runs (12 atoms): from 6 s (3×3×3 k-mesh) to 31 s (128 k-points) on 4 vCPUs, summing to 1.9 min.", "r²SCAN+rVV10 single point for the elastic constants (12 atoms, 128 k-points): 7 s on 16 vCPUs (Intel Xeon).", "Together these used 39 vCPU-minutes."]}}